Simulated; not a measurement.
{"series": "Clusters of 2 atoms on a free monolayer of MoS₂, with one top S in 16 missing", "what_changes": "the metal", "about": "These values are gathered from the members' own records, and the series may have further members that aren't given here. A pair of members is compared in the methods that have both. The methods disagree on it if two put it in opposite orders, each by more than any stated margin, and it's otherwise too close to tell if one is within that margin. Signs are counted likewise. A percentage is null where the mean size is within the margin. Agreement between methods doesn't show that they're right.", "quantities": [{"quantity": "binding per atom, against lone adatoms, in eV", "methods_and_checks": ["Slab DFT in our DFT code, on the lowest flat and heaped clusters that a search with learned potentials and DFT found. Each semilocal method relaxed those, and any hybrid's or VASP's values are single points. A positive binding is a gain. One that breaks or much stretches a bond of the slab counts as reacted, and is used only where no other was found, or where most clusters react. A cluster is heaped if an atom sits on top of others, or stands over 1.2 Å above one and clearly further from the slab, so an upright one counts. Any other is called flat, and can be tilted, puckered or even three-dimensional. Either may be a saddle. This method missed our own marks against measurements. In r²SCAN+rVV10, dimers' binding on metals had a median error of 47% (0.09 eV; always guessing the measured median gives 34%), too strong in 6 of 14, with the right sign in 10 of 11 changes over 0.1 eV. Lone atoms' binding, nearly all on metals, had a median error of 26% (0.53 eV; always guessing the measured median gives 15%), too strong in 21 of 26, with the right sign in 48 of 62 changes over 0.1 eV. Whether the flat cluster of six is the lower gave the observed wetting in 50 of 59 pairs, and wrongly said 'wets' in 9 and 'does not wet' in 0, while guessing that metals alone are wetted gets 50. No nitride, silica or passivated face was among these. The search can miss a form's lowest cluster, and the slab, its mesh or a sheet's cell can be too small. A search of twice the effort from another seed, on 25 random pairs whose surface mostly stays intact, ended over 0.1 eV lower for 8 of 129 structures and as much higher for 1 (by at most 1.2 eV, or 11% of that one's binding against free atoms). It found 6 forms that the first hadn't, and missed 3. With a denser mesh (and a metal one layer thicker) or a wider sheet, the binding per atom of 12 clusters of four against free atoms moved by at most 0.09 eV (2%). Heaped less flat moved by at most 0.11 eV (10% of its mean size), but for one case whose new search missed the lowest heap, by 2.0 eV."], "members": [{"member": "Ag", "note": "The lone adatom sits in the cell's one vacancy, so a binding against lone adatoms or smaller clusters sets one cluster on one vacancy against parts that each have their own. It's far weaker than the binding of an atom that arrives over the perfect sheet, and a negative value doesn't mean that the atoms repel. Its flat form's atoms differ in height by 1.5 Å, so that form isn't a level layer. Its own record lists doubts.", "r²SCAN+rVV10": -0.7, "PBEsol": -0.68, "rev-vdW-DF2": -0.57, "HSE06+D3(BJ)": -0.85}, {"member": "Al", "note": "The lone adatom sits in the cell's one vacancy, so a binding against lone adatoms or smaller clusters sets one cluster on one vacancy against parts that each have their own. It's far weaker than the binding of an atom that arrives over the perfect sheet, and a negative value doesn't mean that the atoms repel. Its flat form's atoms differ in height by 1.3 Å, so that form isn't a level layer. Its own record lists doubts.", "r²SCAN+rVV10": 0.13, "PBEsol": 0.3, "rev-vdW-DF2": 0.28, "HSE06+D3(BJ)": 0.03}, {"member": "Au", "note": "The lone adatom sits in the cell's one vacancy, so a binding against lone adatoms or smaller clusters sets one cluster on one vacancy against parts that each have their own. It's far weaker than the binding of an atom that arrives over the perfect sheet, and a negative value doesn't mean that the atoms repel. Its own record lists doubts.", "r²SCAN+rVV10": -0.42, "PBEsol": -0.38, "rev-vdW-DF2": -0.25, "HSE06+D3(BJ)": -0.67}, {"member": "Bi", "note": "The lone adatom sits in the cell's one vacancy, so a binding against lone adatoms or smaller clusters sets one cluster on one vacancy against parts that each have their own. It's far weaker than the binding of an atom that arrives over the perfect sheet, and a negative value doesn't mean that the atoms repel. Its flat form's atoms differ in height by 1.6 Å, so that form isn't a level layer. Its own record lists doubts.", "r²SCAN+rVV10": -0.99, "PBEsol": -0.99, "rev-vdW-DF2": -0.9, "HSE06+D3(BJ)": -1.18}, {"member": "Cu", "note": "The lone adatom sits in the cell's one vacancy, so a binding against lone adatoms or smaller clusters sets one cluster on one vacancy against parts that each have their own. It's far weaker than the binding of an atom that arrives over the perfect sheet, and a negative value doesn't mean that the atoms repel. Its own record lists doubts.", "r²SCAN+rVV10": -0.38, "PBEsol": -0.36, "rev-vdW-DF2": -0.49, "HSE06+D3(BJ)": -0.51}, {"member": "Fe", "note": "The lone adatom sits in the cell's one vacancy, so a binding against lone adatoms or smaller clusters sets one cluster on one vacancy against parts that each have their own. It's far weaker than the binding of an atom that arrives over the perfect sheet, and a negative value doesn't mean that the atoms repel. Its own record lists doubts.", "r²SCAN+rVV10": -0.54, "PBEsol": -0.18, "rev-vdW-DF2": -0.3, "HSE06+D3(BJ)": -0.94}, {"member": "In", "note": "The lone adatom sits in the cell's one vacancy, so a binding against lone adatoms or smaller clusters sets one cluster on one vacancy against parts that each have their own. It's far weaker than the binding of an atom that arrives over the perfect sheet, and a negative value doesn't mean that the atoms repel. Its flat form's atoms differ in height by 1.6 Å, so that form isn't a level layer. Its own record lists doubts.", "r²SCAN+rVV10": -0.16, "PBEsol": -0.12, "rev-vdW-DF2": -0.2, "HSE06+D3(BJ)": -0.21}, {"member": "Ir", "note": "The lone adatom sits in the cell's one vacancy, so a binding against lone adatoms or smaller clusters sets one cluster on one vacancy against parts that each have their own. It's far weaker than the binding of an atom that arrives over the perfect sheet, and a negative value doesn't mean that the atoms repel. Its own record lists doubts.", "r²SCAN+rVV10": -0.41, "PBEsol": -0.19, "rev-vdW-DF2": -0.32, "HSE06+D3(BJ)": -0.62}, {"member": "Mn", "note": "The lone adatom sits in the cell's one vacancy, so a binding against lone adatoms or smaller clusters sets one cluster on one vacancy against parts that each have their own. It's far weaker than the binding of an atom that arrives over the perfect sheet, and a negative value doesn't mean that the atoms repel. Its flat form's atoms differ in height by 1.4 Å, so that form isn't a level layer. Its own record lists doubts.", "r²SCAN+rVV10": -0.84, "PBEsol": -0.91, "rev-vdW-DF2": -0.88, "HSE06+D3(BJ)": -0.95}, {"member": "Mo", "note": "The lone adatom sits in the cell's one vacancy, so a binding against lone adatoms or smaller clusters sets one cluster on one vacancy against parts that each have their own. It's far weaker than the binding of an atom that arrives over the perfect sheet, and a negative value doesn't mean that the atoms repel. Its flat form's atoms differ in height by 0.9 Å, so that form isn't a level layer. A reacted structure lies 0.6 eV lower in r²SCAN+rVV10. Its own record lists doubts.", "r²SCAN+rVV10": -0.05, "PBEsol": 0.3, "rev-vdW-DF2": 0.2, "HSE06+D3(BJ)": -0.3}, {"member": "Nb", "note": "The lone adatom sits in the cell's one vacancy, so a binding against lone adatoms or smaller clusters sets one cluster on one vacancy against parts that each have their own. It's far weaker than the binding of an atom that arrives over the perfect sheet, and a negative value doesn't mean that the atoms repel. Its flat form's atoms differ in height by 0.9 Å, so that form isn't a level layer. A reacted structure lies 1.8 eV lower in r²SCAN+rVV10. Its own record lists doubts.", "r²SCAN+rVV10": -0.54, "PBEsol": -0.22, "rev-vdW-DF2": -0.3, "HSE06+D3(BJ)": -0.68}, {"member": "Ni", "note": "The lone adatom sits in the cell's one vacancy, so a binding against lone adatoms or smaller clusters sets one cluster on one vacancy against parts that each have their own. It's far weaker than the binding of an atom that arrives over the perfect sheet, and a negative value doesn't mean that the atoms repel. Its own record lists doubts.", "r²SCAN+rVV10": -0.53, "PBEsol": -0.39, "rev-vdW-DF2": -0.56, "HSE06+D3(BJ)": -0.84}, {"member": "Pd", "note": "The lone adatom sits in the cell's one vacancy, so a binding against lone adatoms or smaller clusters sets one cluster on one vacancy against parts that each have their own. It's far weaker than the binding of an atom that arrives over the perfect sheet, and a negative value doesn't mean that the atoms repel. Its flat form's atoms differ in height by 1.3 Å, so that form isn't a level layer. Its own record lists doubts.", "r²SCAN+rVV10": -0.93, "PBEsol": -0.87, "rev-vdW-DF2": -0.89, "HSE06+D3(BJ)": -0.98}, {"member": "Pt", "note": "The lone adatom sits in the cell's one vacancy, so a binding against lone adatoms or smaller clusters sets one cluster on one vacancy against parts that each have their own. It's far weaker than the binding of an atom that arrives over the perfect sheet, and a negative value doesn't mean that the atoms repel. Its flat form's atoms differ in height by 1.6 Å, so that form isn't a level layer. Its own record lists doubts.", "r²SCAN+rVV10": -1.19, "PBEsol": -1.17, "rev-vdW-DF2": -1.15, "HSE06+D3(BJ)": -1.28}, {"member": "Re", "note": "The lone adatom sits in the cell's one vacancy, so a binding against lone adatoms or smaller clusters sets one cluster on one vacancy against parts that each have their own. It's far weaker than the binding of an atom that arrives over the perfect sheet, and a negative value doesn't mean that the atoms repel. Its flat form's atoms differ in height by 1.0 Å, so that form isn't a level layer. A reacted structure lies 0.7 eV lower in r²SCAN+rVV10. Its own record lists doubts.", "r²SCAN+rVV10": -0.14, "PBEsol": 0.33, "rev-vdW-DF2": 0.22, "HSE06+D3(BJ)": -0.63}, {"member": "Rh", "note": "The lone adatom sits in the cell's one vacancy, so a binding against lone adatoms or smaller clusters sets one cluster on one vacancy against parts that each have their own. It's far weaker than the binding of an atom that arrives over the perfect sheet, and a negative value doesn't mean that the atoms repel. Its own record lists doubts.", "r²SCAN+rVV10": -0.61, "PBEsol": -0.38, "rev-vdW-DF2": -0.49, "HSE06+D3(BJ)": -0.84}, {"member": "Ru", "note": "The lone adatom sits in the cell's one vacancy, so a binding against lone adatoms or smaller clusters sets one cluster on one vacancy against parts that each have their own. It's far weaker than the binding of an atom that arrives over the perfect sheet, and a negative value doesn't mean that the atoms repel. Its own record lists doubts.", "r²SCAN+rVV10": -0.57, "PBEsol": -0.06, "rev-vdW-DF2": -0.22, "HSE06+D3(BJ)": -0.86}, {"member": "Sb", "note": "The lone adatom sits in the cell's one vacancy, so a binding against lone adatoms or smaller clusters sets one cluster on one vacancy against parts that each have their own. It's far weaker than the binding of an atom that arrives over the perfect sheet, and a negative value doesn't mean that the atoms repel. Its flat form's atoms differ in height by 1.7 Å, so that form isn't a level layer. Its own record lists doubts.", "r²SCAN+rVV10": -0.83, "PBEsol": -0.94, "rev-vdW-DF2": -0.88, "HSE06+D3(BJ)": -1.02}, {"member": "Sn", "note": "The lone adatom sits in the cell's one vacancy, so a binding against lone adatoms or smaller clusters sets one cluster on one vacancy against parts that each have their own. It's far weaker than the binding of an atom that arrives over the perfect sheet, and a negative value doesn't mean that the atoms repel. Its flat form's atoms differ in height by 1.4 Å, so that form isn't a level layer. Its own record lists doubts.", "r²SCAN+rVV10": -0.33, "PBEsol": -0.2, "rev-vdW-DF2": -0.28, "HSE06+D3(BJ)": -0.41}, {"member": "Ta", "note": "The lone adatom sits in the cell's one vacancy, so a binding against lone adatoms or smaller clusters sets one cluster on one vacancy against parts that each have their own. It's far weaker than the binding of an atom that arrives over the perfect sheet, and a negative value doesn't mean that the atoms repel. Its flat form's atoms differ in height by 1.1 Å, so that form isn't a level layer. A reacted structure lies 0.8 eV lower in r²SCAN+rVV10. Its own record lists doubts.", "r²SCAN+rVV10": -0.51, "PBEsol": -0.37, "rev-vdW-DF2": -0.41, "HSE06+D3(BJ)": -0.68}, {"member": "Ti", "note": "The lone adatom sits in the cell's one vacancy, so a binding against lone adatoms or smaller clusters sets one cluster on one vacancy against parts that each have their own. It's far weaker than the binding of an atom that arrives over the perfect sheet, and a negative value doesn't mean that the atoms repel. Its flat form's atoms differ in height by 1.2 Å, so that form isn't a level layer. A reacted structure lies 0.7 eV lower in r²SCAN+rVV10. Its own record lists doubts.", "r²SCAN+rVV10": -1.08, "PBEsol": -1.1, "rev-vdW-DF2": -1.09, "HSE06+D3(BJ)": -1.15}, {"member": "W", "note": "The lone adatom sits in the cell's one vacancy, so a binding against lone adatoms or smaller clusters sets one cluster on one vacancy against parts that each have their own. It's far weaker than the binding of an atom that arrives over the perfect sheet, and a negative value doesn't mean that the atoms repel. Its flat form's atoms differ in height by 1.0 Å, so that form isn't a level layer. A reacted structure lies 0.9 eV lower in r²SCAN+rVV10. Its own record lists doubts.", "r²SCAN+rVV10": 0.19, "PBEsol": 0.35, "rev-vdW-DF2": 0.32, "HSE06+D3(BJ)": -0.05}, {"member": "Zn", "note": "The lone adatom sits in the cell's one vacancy, so a binding against lone adatoms or smaller clusters sets one cluster on one vacancy against parts that each have their own. It's far weaker than the binding of an atom that arrives over the perfect sheet, and a negative value doesn't mean that the atoms repel. Its flat form's atoms differ in height by 1.6 Å, so that form isn't a level layer. Its own record lists doubts.", "r²SCAN+rVV10": -0.01, "PBEsol": 0.0, "rev-vdW-DF2": 0.13, "HSE06+D3(BJ)": -0.22}], "agreement": {"margin": 0.04, "all methods": {"on_each_member's_sign": {"agree": 18, "disagree": 4, "too_close_to_tell": 1}, "on_each_pair's_order": {"agree": 188, "disagree": 28, "too_close_to_tell": 37}}, "PBEsol against r²SCAN+rVV10": {"on_each_member's_sign": {"agree": 20, "disagree": 2, "too_close_to_tell": 1}, "on_each_pair's_order": {"agree": 207, "disagree": 12, "too_close_to_tell": 34}, "mean_difference": 0.14, "mean_absolute_difference_as_percent_of_the_mean_size": 29.9, "mean_absolute_difference_in_changes_between_members_as_percent_of_their_mean_size": 43.4}, "rev-vdW-DF2 against r²SCAN+rVV10": {"on_each_member's_sign": {"agree": 20, "disagree": 2, "too_close_to_tell": 1}, "on_each_pair's_order": {"agree": 211, "disagree": 9, "too_close_to_tell": 33}, "mean_difference": 0.105, "mean_absolute_difference_as_percent_of_the_mean_size": 24.6, "mean_absolute_difference_in_changes_between_members_as_percent_of_their_mean_size": 32.9}, "HSE06+D3(BJ) against r²SCAN+rVV10": {"on_each_member's_sign": {"agree": 20, "disagree": 1, "too_close_to_tell": 2}, "on_each_pair's_order": {"agree": 217, "disagree": 6, "too_close_to_tell": 30}, "mean_difference": -0.191, "mean_absolute_difference_as_percent_of_the_mean_size": 36.4, "mean_absolute_difference_in_changes_between_members_as_percent_of_their_mean_size": 28.1}}}, {"quantity": "energy per atom over the bulk metal, in eV", "methods_and_checks": ["Slab DFT in our DFT code, on the lowest flat and heaped clusters that a search with learned potentials and DFT found. Each semilocal method relaxed those, and any hybrid's or VASP's values are single points. A positive binding is a gain. One that breaks or much stretches a bond of the slab counts as reacted, and is used only where no other was found, or where most clusters react. A cluster is heaped if an atom sits on top of others, or stands over 1.2 Å above one and clearly further from the slab, so an upright one counts. Any other is called flat, and can be tilted, puckered or even three-dimensional. Either may be a saddle. This method missed our own marks against measurements. In r²SCAN+rVV10, dimers' binding on metals had a median error of 47% (0.09 eV; always guessing the measured median gives 34%), too strong in 6 of 14, with the right sign in 10 of 11 changes over 0.1 eV. Lone atoms' binding, nearly all on metals, had a median error of 26% (0.53 eV; always guessing the measured median gives 15%), too strong in 21 of 26, with the right sign in 48 of 62 changes over 0.1 eV. Whether the flat cluster of six is the lower gave the observed wetting in 50 of 59 pairs, and wrongly said 'wets' in 9 and 'does not wet' in 0, while guessing that metals alone are wetted gets 50. No nitride, silica or passivated face was among these. The search can miss a form's lowest cluster, and the slab, its mesh or a sheet's cell can be too small. A search of twice the effort from another seed, on 25 random pairs whose surface mostly stays intact, ended over 0.1 eV lower for 8 of 129 structures and as much higher for 1 (by at most 1.2 eV, or 11% of that one's binding against free atoms). It found 6 forms that the first hadn't, and missed 3. With a denser mesh (and a metal one layer thicker) or a wider sheet, the binding per atom of 12 clusters of four against free atoms moved by at most 0.09 eV (2%). Heaped less flat moved by at most 0.11 eV (10% of its mean size), but for one case whose new search missed the lowest heap, by 2.0 eV."], "members": [{"member": "Ag", "note": "Its flat form's atoms differ in height by 1.5 Å, so that form isn't a level layer. Its own record lists doubts.", "r²SCAN+rVV10": 1.2, "PBEsol": 1.2, "rev-vdW-DF2": 1.06}, {"member": "Al", "note": "Its flat form's atoms differ in height by 1.3 Å, so that form isn't a level layer. Its own record lists doubts.", "r²SCAN+rVV10": 0.63, "PBEsol": 0.55, "rev-vdW-DF2": 0.49}, {"member": "Au", "note": "Its own record lists doubts.", "r²SCAN+rVV10": 0.98, "PBEsol": 0.89, "rev-vdW-DF2": 0.73}, {"member": "Cu", "note": "Its own record lists doubts.", "r²SCAN+rVV10": 1.2, "PBEsol": 1.17, "rev-vdW-DF2": 1.21}, {"member": "Fe", "note": "Its own record lists doubts.", "r²SCAN+rVV10": 1.66, "PBEsol": 1.62, "rev-vdW-DF2": 1.58}, {"member": "Ir", "note": "Its own record lists doubts.", "r²SCAN+rVV10": 2.54, "PBEsol": 2.4, "rev-vdW-DF2": 2.39}, {"member": "Mo", "note": "Its flat form's atoms differ in height by 0.9 Å, so that form isn't a level layer. A reacted structure lies 0.6 eV lower in r²SCAN+rVV10. Its own record lists doubts.", "r²SCAN+rVV10": 2.36, "PBEsol": 2.36, "rev-vdW-DF2": 2.33}, {"member": "Nb", "note": "Its flat form's atoms differ in height by 0.9 Å, so that form isn't a level layer. A reacted structure lies 1.8 eV lower in r²SCAN+rVV10. Its own record lists doubts.", "r²SCAN+rVV10": 1.76, "PBEsol": 1.74, "rev-vdW-DF2": 1.74}, {"member": "Ni", "note": "Its own record lists doubts.", "r²SCAN+rVV10": 1.18, "PBEsol": 0.98, "rev-vdW-DF2": 1.03}, {"member": "Pd", "note": "Its flat form's atoms differ in height by 1.3 Å, so that form isn't a level layer. Its own record lists doubts.", "r²SCAN+rVV10": 0.81, "PBEsol": 0.74, "rev-vdW-DF2": 0.72}, {"member": "Pt", "note": "Its flat form's atoms differ in height by 1.6 Å, so that form isn't a level layer. Its own record lists doubts.", "r²SCAN+rVV10": 1.48, "PBEsol": 1.45, "rev-vdW-DF2": 1.35}, {"member": "Re", "note": "Its flat form's atoms differ in height by 1.0 Å, so that form isn't a level layer. A reacted structure lies 0.7 eV lower in r²SCAN+rVV10. Its own record lists doubts.", "r²SCAN+rVV10": 3.38, "PBEsol": 3.32, "rev-vdW-DF2": 3.26}, {"member": "Rh", "note": "Its own record lists doubts.", "r²SCAN+rVV10": 1.67, "PBEsol": 1.61, "rev-vdW-DF2": 1.62}, {"member": "Ru", "note": "Its own record lists doubts.", "r²SCAN+rVV10": 2.37, "PBEsol": 2.4, "rev-vdW-DF2": 2.38}, {"member": "Ta", "note": "Its flat form's atoms differ in height by 1.1 Å, so that form isn't a level layer. A reacted structure lies 0.8 eV lower in r²SCAN+rVV10. Its own record lists doubts.", "r²SCAN+rVV10": 2.54, "PBEsol": 2.5, "rev-vdW-DF2": 2.47}, {"member": "Ti", "note": "Its flat form's atoms differ in height by 1.2 Å, so that form isn't a level layer. A reacted structure lies 0.7 eV lower in r²SCAN+rVV10. Its own record lists doubts.", "r²SCAN+rVV10": 0.78, "PBEsol": 0.98, "rev-vdW-DF2": 0.92}, {"member": "W", "note": "Its flat form's atoms differ in height by 1.0 Å, so that form isn't a level layer. A reacted structure lies 0.9 eV lower in r²SCAN+rVV10. Its own record lists doubts.", "r²SCAN+rVV10": 3.46, "PBEsol": 3.32, "rev-vdW-DF2": 3.26}, {"member": "Zn", "note": "Its flat form's atoms differ in height by 1.6 Å, so that form isn't a level layer. Its own record lists doubts.", "r²SCAN+rVV10": 0.6, "PBEsol": 0.62, "rev-vdW-DF2": 0.44}], "agreement": {"margin": 0.04, "all methods": {"on_each_member's_sign": {"agree": 18, "disagree": 0}, "on_each_pair's_order": {"agree": 139, "disagree": 2, "too_close_to_tell": 12}}, "PBEsol against r²SCAN+rVV10": {"on_each_member's_sign": {"agree": 18, "disagree": 0}, "on_each_pair's_order": {"agree": 140, "disagree": 1, "too_close_to_tell": 12}, "mean_difference": -0.0417, "mean_absolute_difference_as_percent_of_the_mean_size": 4.1, "mean_absolute_difference_in_changes_between_members_as_percent_of_their_mean_size": 8.7}, "rev-vdW-DF2 against r²SCAN+rVV10": {"on_each_member's_sign": {"agree": 18, "disagree": 0}, "on_each_pair's_order": {"agree": 141, "disagree": 1, "too_close_to_tell": 11}, "mean_difference": -0.09, "mean_absolute_difference_as_percent_of_the_mean_size": 6.3, "mean_absolute_difference_in_changes_between_members_as_percent_of_their_mean_size": 10.0}}}, {"quantity": "heaped less flat, for the whole cluster (positive if flat is lower), in eV", "methods_and_checks": ["Slab DFT in our DFT code, on the lowest flat and heaped clusters that a search with learned potentials and DFT found. Each semilocal method relaxed those, and any hybrid's or VASP's values are single points. A positive binding is a gain. One that breaks or much stretches a bond of the slab counts as reacted, and is used only where no other was found, or where most clusters react. A cluster is heaped if an atom sits on top of others, or stands over 1.2 Å above one and clearly further from the slab, so an upright one counts. Any other is called flat, and can be tilted, puckered or even three-dimensional. Either may be a saddle. This method missed our own marks against measurements. In r²SCAN+rVV10, dimers' binding on metals had a median error of 47% (0.09 eV; always guessing the measured median gives 34%), too strong in 6 of 14, with the right sign in 10 of 11 changes over 0.1 eV. Lone atoms' binding, nearly all on metals, had a median error of 26% (0.53 eV; always guessing the measured median gives 15%), too strong in 21 of 26, with the right sign in 48 of 62 changes over 0.1 eV. Whether the flat cluster of six is the lower gave the observed wetting in 50 of 59 pairs, and wrongly said 'wets' in 9 and 'does not wet' in 0, while guessing that metals alone are wetted gets 50. No nitride, silica or passivated face was among these. The search can miss a form's lowest cluster, and the slab, its mesh or a sheet's cell can be too small. A search of twice the effort from another seed, on 25 random pairs whose surface mostly stays intact, ended over 0.1 eV lower for 8 of 129 structures and as much higher for 1 (by at most 1.2 eV, or 11% of that one's binding against free atoms). It found 6 forms that the first hadn't, and missed 3. With a denser mesh (and a metal one layer thicker) or a wider sheet, the binding per atom of 12 clusters of four against free atoms moved by at most 0.09 eV (2%). Heaped less flat moved by at most 0.11 eV (10% of its mean size), but for one case whose new search missed the lowest heap, by 2.0 eV."], "members": [{"member": "Bi", "note": "Its flat form's atoms differ in height by 1.6 Å, so that form isn't a level layer. Its own record lists doubts.", "r²SCAN+rVV10": 0.04, "PBEsol": 0.33, "rev-vdW-DF2": 0.3, "HSE06+D3(BJ)": 0.12}, {"member": "Sb", "note": "Its flat form's atoms differ in height by 1.7 Å, so that form isn't a level layer. Its own record lists doubts.", "r²SCAN+rVV10": -0.17, "PBEsol": 0.14, "rev-vdW-DF2": 0.05, "HSE06+D3(BJ)": -0.1}], "agreement": {"margin": 0.05, "all methods": {"on_each_member's_sign": {"agree": 0, "disagree": 1, "too_close_to_tell": 1}, "on_each_pair's_order": {"agree": 1, "disagree": 0}}, "PBEsol against r²SCAN+rVV10": {"on_each_member's_sign": {"agree": 0, "disagree": 1, "too_close_to_tell": 1}, "on_each_pair's_order": {"agree": 1, "disagree": 0}, "mean_difference": 0.3, "mean_absolute_difference_as_percent_of_the_mean_size": 285.7, "mean_absolute_difference_in_changes_between_members_as_percent_of_their_mean_size": 9.5}, "rev-vdW-DF2 against r²SCAN+rVV10": {"on_each_member's_sign": {"agree": 0, "disagree": 0, "too_close_to_tell": 2}, "on_each_pair's_order": {"agree": 1, "disagree": 0}, "mean_difference": 0.24, "mean_absolute_difference_as_percent_of_the_mean_size": 228.6, "mean_absolute_difference_in_changes_between_members_as_percent_of_their_mean_size": 19.0}, "HSE06+D3(BJ) against r²SCAN+rVV10": {"on_each_member's_sign": {"agree": 1, "disagree": 0, "too_close_to_tell": 1}, "on_each_pair's_order": {"agree": 1, "disagree": 0}, "mean_difference": 0.075, "mean_absolute_difference_as_percent_of_the_mean_size": 71.4, "mean_absolute_difference_in_changes_between_members_as_percent_of_their_mean_size": 4.8}}}]}